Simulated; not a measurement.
{"title": "Diffusion of Fe through IrO₂, as an interstitial", "series": ["Fe in conducting borides, oxides and phosphides, between the sites", "Guests in IrO₂, between the sites"], "method": "Plane-wave PAW DFT in our DFT code, in a neutral periodic cell of the ideal crystal, of fixed size, at 0 K, with no zero-point energy or spin–orbit coupling. The learned potential PET-MAD-S 1.6 proposed starting structures, and gives none of the values. r²SCAN relaxed them with quicker settings: a 2×2×2 k-mesh, a smearing of 0.2 eV, coarser grids, larger cores for a host's late metals, and plane waves that fade out around 390 eV. r²SCAN's energies are single points at those structures, on a 5×5×5 mesh (interpolated from a coarser one) with that cutoff at 570 eV and a search for lower electronic and magnetic states, and are extrapolated from a smearing of 0.1 eV to none. PBEsol, RPBE and optB86b-vdW gave single points on the coarse mesh, with spin only where r²SCAN has moments and with those structures stretched to each one's own lattice, and take r²SCAN's correction for the mesh.", "search": "The potential found 11 forms and tried 29 paths between them. r²SCAN then made 16 relaxations, screened the saddles that could matter by single points, and made 10 climbing-image elastic bands, from bent starts. No saddle's vibrations were calculated. The search lets the guest push out a host atom that stays near, but adds no other defect to the ideal crystal. This is diffusion through the perfect lattice, while in a real film grain boundaries are often much faster.", "definitions": "The migration barrier is the highest saddle of the lowest path found on which the guest can travel without end, over the defect's lowest form. The highest saddle over the guest's own element is the solution energy plus the barrier. The guest comes from body-centred cubic Fe, whose atoms' moments, in μB, are 2.6 in r²SCAN, 2.1 in PBEsol, 2.2 in RPBE and 2.1 in optB86b-vdW. A relaxation volume is by how much the defect would swell the crystal at a fixed shape (which the bulk modulus also assumes), and directions are on the conventional cell's three axes.", "known_errors": "Interstitials' barriers in compounds haven't been checked against measurements. In tests, a final mesh 1.6 times as dense moved 9 barriers by 0.01 eV on average (0.4% of their size, and 0.03 eV at most), and 21 vacancies' formation energies by 0.03 eV on average (1.4% of their size, and 0.13 eV at most). Cells of twice the size moved 14 barriers by 0.09 eV on average (3.0% of their size, and 0.39 eV at most), and 12 vacancies' formation energies by 0.07 eV on average (2.3% of their size, and 0.29 eV at most). VASP in our DFT code's place moved 7 barriers by 0.01 eV on average (0.3% of their size, and 0.02 eV at most), and 4 vacancies' formation energies by 0.01 eV on average (0.3% of their size, and 0.02 eV at most). The search can miss a lower path or form. Of 53 routes that a test searched again, twice as hard and with other potentials, 4 ended with a saddle or a resting form over 0.1 eV lower, and 2 with one that much higher, by up to 23% of the barrier. ", "host": {"name": "IrO₂", "structure": "rutile", "space_group": "P4_2/mnm (136)", "r²SCAN lattice constants, Å": [4.488, 4.488, 3.161], "r²SCAN bulk modulus, GPa": 305, "supercell": "144 sites, at least 12.69 Å from their images", "formation energy, eV per atom": {"r²SCAN": -0.95, "PBEsol": -0.88, "RPBE": -0.61, "optB86b-vdW": -0.95}, "r²SCAN mean Bader charges, e": {"Ir": 1.86, "O": -0.93}, "r²SCAN chemical potentials, in eV from the pure elements'": {"Ir-rich": {"Ir": 0.0, "O": -1.43}, "O-rich": {"Ir": -2.86, "O": 0.0}}}, "values": {"migration barrier, eV": {"r²SCAN": 0.35, "PBEsol": 0.37, "RPBE": 0.35, "optB86b-vdW": 0.34}, "solution energy, eV": {"r²SCAN": 1.63, "PBEsol": 2.42, "RPBE": 2.19, "optB86b-vdW": 2.22}, "highest saddle over the guest's own element, eV": {"r²SCAN": 1.98, "PBEsol": 2.79, "RPBE": 2.54, "optB86b-vdW": 2.56}, "directions": "That barrier is for travel along [0 0 1] or any equivalent.", "migration barrier in all three dimensions, eV": {"r²SCAN": 2.2, "PBEsol": 1.98, "RPBE": 1.81, "optB86b-vdW": 1.92}, "agreement": "r²SCAN, PBEsol, RPBE and optB86b-vdW put the migration barrier from 0.34 to 0.37 eV, a spread of 9% of r²SCAN's value."}, "rates": {"about": "Each is log₁₀ of a rate in s⁻¹, as ν exp(−E/kT) with that functional's energy. ν is 3.5 THz, the frequency in a sine-shaped well of the limiting hop's r²SCAN height, length and mass. That leaves out the entropy and the number of equivalent hops, which can add two or more decades, and an error of 0.1 eV is 0.75 decades at 400 °C.", "one interstitial's passages over the highest saddle": {"100 °C": {"r²SCAN": 7.8, "PBEsol": 7.5, "RPBE": 7.8, "optB86b-vdW": 7.9}, "400 °C": {"r²SCAN": 9.9, "PBEsol": 9.8, "RPBE": 9.9, "optB86b-vdW": 10.0}, "800 °C": {"r²SCAN": 10.9, "PBEsol": 10.8, "RPBE": 10.9, "optB86b-vdW": 10.9}}}, "the lowest form, in r²SCAN": {"form": "The guest lies off the sites, 1.81 Å from the nearest.", "guest's nearest atoms' distances, Å": {"O": [1.94, 1.94, 1.94, 1.94], "Ir": [2.49, 2.49, 2.5, 2.5]}, "guest's Bader charge, e": 1.44, "guest's Bader volume, Å³": 7.9, "guest's moment, μB": 3.49, "relaxation volume, Å³": 11.7, "atoms around the guest (x y z from it, Å)": "O 0.95 1.48 -0.82; O -0.95 -1.48 -0.82; O 1.48 -0.95 0.83; O -1.48 0.95 0.83; Ir 2.36 -0.03 -0.81; Ir -2.36 0.02 -0.81; Ir 0.03 2.36 0.82; Ir -0.03 -2.36 0.82; O 1.41 -0.88 -2.38; O -1.41 0.88 -2.38; O 0.88 1.41 2.38; O -0.88 -1.41 2.38; Ir 0.00 2.28 -2.40; Ir 0.00 -2.28 -2.40; Ir 2.28 0.00 2.40; Ir -2.28 0.00 2.40; O -0.84 3.15 -0.80; O 0.84 -3.15 -0.80; O 3.15 0.84 0.80; O -3.15 -0.84 0.80"}, "the highest saddle, in r²SCAN": {"on a hop in which": "the guest moves 1.58 Å", "guest's nearest atoms' distances, Å": {"O": [1.91, 1.91, 2.22, 2.22, 2.23, 2.23], "Ir": [2.42, 2.42]}, "guest's Bader charge, e": 1.46, "guest's Bader volume, Å³": 7.7, "guest's moment, μB": 3.54, "relaxation volume, Å³": 10.6, "atoms around the guest (x y z from it, Å)": "O -1.10 1.56 0.00; O 1.07 -1.58 0.00; O 1.36 0.79 -1.56; O 1.36 0.79 1.56; O -1.36 -0.83 -1.56; O -1.36 -0.83 1.56; Ir 2.42 -0.02 0.00; Ir -2.42 -0.02 0.00; Ir -0.03 2.28 1.60; Ir -0.03 2.28 -1.60; Ir 0.02 -2.32 -1.60; Ir 0.02 -2.32 1.60; O 0.84 3.11 0.00; O -0.84 -3.15 0.00"}, "path": {"about": "Energies here are r²SCAN's with the quicker settings, over form A, which is the lowest with the final ones. These hops can be repeated without end, and each round advances the guest by 1.58 Å along [0 0 1] on average.", "forms": {"A": {"energy, eV": 0.0, "form": "The guest lies off the sites, 1.81 Å from the nearest."}}, "hops": [{"from": "A", "to": "A", "in which": "the guest moves 1.58 Å", "top, eV": 0.35}]}, "run_times": ["r²SCAN relaxation of the perfect supercell, in our DFT code (144 atoms): 59 s on 16 vCPUs (AMD EPYC).", "r²SCAN single points at the full cutoff, on the fine mesh with a search for lower electronic states, and on the coarse mesh, in our DFT code (144 atoms): 539 s on 32 vCPUs (AMD EPYC).", "single points in PBEsol, RPBE, optB86b-vdW, in our DFT code (144 atoms): 159 s on 8 vCPUs (AMD EPYC).", "relaxations of a reference crystal or molecule in each functional, in our DFT code, 8 runs (1 to 6 atoms): 8 to 46 s each on 8 vCPUs (AMD EPYC).", "a search for forms and paths with the learned potential PET-MAD-S 1.6, which only proposes structures (145 atoms): 854 s on 8 vCPUs (Intel Xeon).", "a stretch of the search for the lowest path, which is many r²SCAN relaxations and elastic bands, in our DFT code (145 atoms): 779 s on one H100.", "r²SCAN single points at the full cutoff, on the fine mesh with a search for lower electronic states, and on the coarse mesh, in our DFT code, 3 runs (145 atoms): 54 to 83 s each on one H100.", "single points in PBEsol, RPBE, optB86b-vdW, in our DFT code (145 atoms): 96 s on one H100."]}